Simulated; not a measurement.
{"material": "P-6m2 TaN(10-10) on Pc Ag₂ZnSiO₄(010)", "family": "metals on semiconductors and insulators", "design": {"substrate": "Ag2ZnSiO4", "film": "TaN P-6m2", "fit": 1}, "method": "One abrupt interface between two stoichiometric slabs in vacuum, at 0 K, with the film strained to the substrate. Indices are on the axes of each space group's standard setting. Each crystal was relaxed beforehand in r²SCAN+rVV10 in VASP. The learned potential PET-MAD ranked its faces and endings, and with D3 chose the arrangement, and but for magnetic metals and some other magnets set the film's thinning and inner displacements and each slab's far face, which DFT holds as they are. r²SCAN+rVV10 in our DFT code (PAW, 480 eV, dipole correction) relaxed up to 6 Å on each side of the interface, and the same atoms of each slab alone, for up to three pairs of endings. The values are those of the pair with the highest work of separation less the cost of its two cuts, which is the potential's less what the bare slabs gain in DFT. Band edges are those of the unstrained bulk crystals in HSE06, plus any spin–orbit shift from r²SCAN in VASP, lined up by the atoms' potentials in each slab's middle, and followed to the interface along any field there.", "check_against_measurements": {"summary": "The barriers were compared with published measurements on 249 pairs, whatever face was measured and with a pair's two barriers related by its measured gap, and were 0.45 eV off for electrons and 0.53 for holes (root mean square), with the largest misses on wide gaps. Their differences between two substrates under one metal beat predicting none, though for electrons only narrowly without the gaps of over 5 eV, but those between two metals on one substrate didn't: they were 0.44 eV off against 0.38, though 70% of those measured at 0.2 eV or more had the right sign. The works were compared with those of 62 pairs, mostly from liquid drops on ceramics or glass and then raised by 28% (the median by which the solid metals' calculated surface energies exceed their liquids' measured surface tensions), and were 0.76 J/m² too high on average, most of all on nitrides, SiC and diamond, and their differences were worse than predicting none (1.04 against 0.54 J/m²). The dipole is unchecked. Where two metals' barriers were calculated to differ by 0.65 eV or more, the measured difference was typically a third of that, so a ranking of metals is the calculation's, and may not hold in real contacts. The 25 electron barriers that were calculated at 0.6 eV or less, with 1.5 eV or more for holes, were 0.5 eV too low on average. About a fifth of the library was added after this comparison: most of its magnets, ordered alloys and semimetals, every crystal of over 24 atoms, and those with Pr, Nd or a noble gas. Eleven electron barriers with those metals, seven of them Cr's, were then 0.77 eV off, or 0.43 without Cr on BN, which was 2.2 eV too low. Three more were stopped unfinished.", "properties": {"electron barrier": {"bar": "missed, with an error in a change of substrate of 0.63 eV, against a bar of 0.40 and 1.31 for predicting no change", "least_change_taken_as_resolved": "0.65 eV"}, "hole barrier": {"bar": "missed, with an error in a change of substrate of 0.80 eV, against a bar of 0.40 and 1.71 for predicting no change", "least_change_taken_as_resolved": "0.8 eV"}}, "failed": {"a barrier's change between two metals on one substrate": "an error of 0.44 eV, against a bar of 0.40 and 0.38 for predicting no change", "work of separation": "an error in a change of 1.04 J/m², against a bar of 0.45 and 0.54 for predicting no change"}}, "known_limit": "Against measurements of liquid metals on crystals with a gap, this method's works of separation did worse than predicting no change. They are those of ideal, clean faces, and can be many times the measured ones, above all on diamond, SiC and nitrides.", "warnings": ["Nothing tests how far the two crystals would react in time, or whether this interface could be grown. Other faces, endings or oxygen contents can give very different values."], "caution": "Some of these results are doubtful; see the notes after them.", "substrate": {"formula": "Ag2ZnSiO4", "space_group": "Pc", "lattice_lengths_A": [5.418, 5.459, 8.739], "face": "(010)", "cells_in_the_ending": 1, "outer_planes_before_relaxing": "AgZnO, O at 0.3 Å, AgSiO at 0.8 Å, O at 1.4 Å", "on_the_relaxed_bare_face": "each element's outermost atom lies at a depth of 0.0 Å for O, 0.4 Å for Ag, 0.7 Å for Zn and 0.8 Å for Si", "hse06_gap_eV": 2.18, "r2scan_rvv10_gap_without_spin_orbit_coupling_eV": 0.99, "spin_orbit_coupling_included": true, "bare_ionisation_energy_eV": 6.98, "bare_electron_affinity_eV": 4.8}, "film": {"formula": "TaN", "space_group": "P-6m2", "lattice_lengths_A": [2.931, 2.931, 2.881], "face": "(10-10)", "cells_in_the_ending": 1, "outer_planes_before_relaxing": "N, Ta at 0.8 Å, N at 2.5 Å", "on_the_relaxed_bare_face": "each element's outermost atom lies at a depth of 0.0 Å for N and 0.6 Å for Ta", "note": "The lattice lengths are the unstrained crystal's, and the bare levels the strained film's.", "bare_work_function_eV": 5.54}, "fit": "9 cells of TaN(10-10) on 2 of Ag₂ZnSiO₄(010), with [1-210] along [001], in 75.3 Å² and 250 atoms; the film is strained by +4.0% and −4.7% in the plane and +0.5% along its normal", "values": {"electron_barrier_eV": 0.05, "hole_barrier_eV": 2.13, "work_of_separation_J_per_m2": 1.46, "shortest_distance_across_A": 1.93, "interface_dipole_eV": 0.69}, "standard_errors": {"electron_barrier_eV": 0.2, "hole_barrier_eV": 0.2, "interface_dipole_eV": 0.2}, "definitions": {"electron_barrier_eV": "The substrate's conduction edge less the Fermi level.", "hole_barrier_eV": "The Fermi level less the substrate's valence edge.", "work_of_separation_J_per_m2": "The energy to part the interface into two relaxed slabs, with the film still strained.", "shortest_distance_across_A": "The shortest distance between an atom of the substrate and one of the film.", "interface_dipole_eV": "How far joining raises the film's levels against the substrate's, from where a common vacuum level puts them.", "standard_errors": "Rough allowances for tied endings, a field in a slab, charge in r²SCAN's bands or a semimetal's gap on the k-mesh. They aren't statistical, and leave out the method's own error."}, "search": ["the learned potential PET-MAD, with D3's dispersion, relaxed 32 placings, and has a work of separation of 1.45 J/m² for this one", "Ag₂ZnSiO₄ ends, before relaxing and in one cell of its face, in AgZnO, O at 0.3 Å, AgSiO at 0.8 Å, O at 1.4 Å", "TaN ends, before relaxing and in one cell of its face, in N, Ta at 0.8 Å, N at 2.5 Å"], "other_endings": [], "bonding": "shortest distance across 1.93 Å (Ta–O, the film's atom first); contacts within 1.17 times their covalent radii and 0.7 Å of both atoms' shortest: Ta–O 4.0 per nm² at 1.93–2.41 Å, N–Zn 2.7 per nm² at 2.03–2.04 Å, N–Ag 4.0 per nm² at 2.34–2.46 Å, Ta–Ag 2.7 per nm² at 2.95–3.63 Å", "structure": {"cell_A": [[5.302, 6.947, 0.0], [-5.535, 6.947, 0.0], [0.0, 0.0, 51.84]], "symbols": "O Zn Ag O O Ag Si O O Si Ag O O Ag Zn O O Zn Ag O O Ag Si O O Si Ag O O Ag Zn O O Zn Ag O O Ag Si O O Si Ag O O Ag Zn O O Zn Ag O O Ag Si O O Si Ag O O Ag Zn O O Zn Ag O O Ag Si O O Si Ag O O Ag Zn O O Zn Ag O O Ag Si O O Si Ag O O Ag Zn O O Zn Ag O O Ag Si O O Si Ag O O Ag Zn O O Zn Ag O O Ag Si O O Si Ag O O Ag Zn O O Zn Ag O O Ag Si O O Si Ag O O Ag Zn O O Zn Ag O O Ag Si O O Si Ag O O Ag Zn O Ta N Ta N Ta N Ta N Ta N Ta N Ta N Ta N Ta N Ta N Ta N Ta N Ta N Ta N Ta N Ta N Ta N Ta N Ta N Ta N Ta N Ta N Ta N Ta N Ta N Ta N Ta N Ta N Ta N Ta N Ta N Ta N Ta N Ta N Ta N Ta N Ta N Ta N Ta N Ta N Ta N Ta N Ta N Ta N Ta N", "substrate_atoms": 160, "positions_from_the_learned_potential_A": [[2.25, 6.5, 6.7], [0.16, 3.64, 7.43], [0.1, 6.99, 7.16], [1.98, 3.81, 7.05], [-1.2, 11.98, 7.43], [-2.91, 8.61, 7.2], [2.71, 5.21, 7.55], [-0.59, 8.95, 8.16], [2.27, 5.39, 9.14], [-0.01, 1.7, 9.71], [-0.17, 12.18, 9.87], [-3.95, 8.4, 9.82], [-0.93, 7.34, 10.25], [-2.84, 10.36, 10.24], [2.59, 6.92, 10.3], [-0.52, 9.99, 10.57], [2.24, 6.5, 12.19], [-0.03, 3.46, 12.43], [-0.05, 6.92, 12.48], [1.87, 3.85, 12.51], [-1.27, 11.89, 12.96], [-2.88, 8.67, 12.98], [2.66, 5.18, 13.07], [-0.56, 8.9, 13.59], [2.21, 5.43, 14.62], [0.01, 1.7, 15.14], [-0.22, 12.15, 15.23], [-3.92, 8.42, 15.25], [-0.89, 7.33, 15.7], [-2.82, 10.4, 15.73], [2.62, 6.93, 15.78], [-0.52, 9.97, 16.02], [2.24, 6.5, 17.64], [-0.03, 3.46, 17.89], [-0.05, 6.92, 17.94], [1.87, 3.85, 17.97], [-1.27, 11.89, 18.42], [-2.88, 8.67, 18.44], [2.66, 5.18, 18.52], [-0.56, 8.9, 19.05], [2.21, 5.43, 20.08], [0.01, 1.7, 20.6], [-0.22, 12.15, 20.69], [-3.92, 8.42, 20.71], [-0.89, 7.33, 21.16], [-2.82, 10.4, 21.19], [2.62, 6.93, 21.24], [-0.52, 9.97, 21.48], [2.24, 6.5, 23.1], [-0.03, 3.46, 23.35], [-0.05, 6.92, 23.4], [1.87, 3.85, 23.43], [-1.27, 11.89, 23.88], [-2.88, 8.67, 23.9], [2.66, 5.18, 23.98], [-0.56, 8.9, 24.51], [2.21, 5.43, 25.54], [0.01, 1.7, 26.06], [-0.22, 12.15, 26.15], [-3.92, 8.42, 26.17], [-0.89, 7.33, 26.62], [-2.82, 10.4, 26.65], [2.62, 6.93, 26.69], [-0.52, 9.97, 26.94], [2.28, 6.43, 28.59], [-0.03, 3.62, 28.73], [-0.03, 7.04, 28.84], [1.88, 3.84, 28.87], [-1.24, 11.81, 29.47], [-2.91, 8.65, 29.18], [2.68, 5.11, 29.49], [-0.72, 8.95, 30.17], [2.23, 5.25, 31.06], [-0.07, 1.74, 31.2], [-0.28, 12.11, 31.8], [-4.01, 8.62, 31.45], [-1.21, 7.53, 32.39], [-2.58, 10.36, 32.18], [2.7, 6.79, 32.21], [0.13, 9.84, 32.55], [-3.16, 6.5, 6.7], [0.04, 10.59, 7.43], [-5.31, 6.99, 7.16], [1.86, 10.76, 7.05], [-1.09, 5.03, 7.43], [2.51, 8.61, 7.2], [-2.71, 5.21, 7.55], [-0.48, 2.0, 8.16], [-3.14, 5.39, 9.14], [-0.13, 8.65, 9.71], [-0.05, 5.24, 9.87], [1.47, 8.4, 9.82], [4.49, 7.34, 10.25], [2.58, 10.36, 10.24], [-2.83, 6.92, 10.3], [-0.41, 3.04, 10.57], [-3.17, 6.5, 12.19], [-0.15, 10.4, 12.43], [-5.47, 6.92, 12.48], [1.76, 10.8, 12.51], [-1.15, 4.94, 12.96], [2.54, 8.67, 12.98], [-2.76, 5.18, 13.07], [-0.44, 1.95, 13.59], [-3.21, 5.43, 14.62], [-0.11, 8.65, 15.14], [-0.11, 5.2, 15.23], [1.5, 8.42, 15.25], [4.53, 7.33, 15.7], [-2.7, 3.45, 15.73], [-2.8, 6.93, 15.78], [-0.41, 3.03, 16.02], [-3.17, 6.5, 17.64], [-0.15, 10.4, 17.89], [-5.47, 6.92, 17.94], [1.76, 10.8, 17.97], [-1.15, 4.94, 18.42], [2.54, 8.67, 18.44], [-2.76, 5.18, 18.52], [-0.44, 1.95, 19.05], [-3.21, 5.43, 20.08], [-0.11, 8.65, 20.6], [-0.11, 5.2, 20.69], [1.5, 8.42, 20.71], [4.53, 7.33, 21.16], [-2.7, 3.45, 21.19], [-2.8, 6.93, 21.24], [-0.41, 3.03, 21.48], [-3.17, 6.5, 23.1], [-0.15, 10.4, 23.35], [-5.47, 6.92, 23.4], [1.76, 10.8, 23.43], [-1.15, 4.94, 23.88], [2.54, 8.67, 23.9], [-2.76, 5.18, 23.98], [-0.44, 1.95, 24.51], [-3.21, 5.43, 25.54], [-0.11, 8.65, 26.06], [-0.11, 5.2, 26.15], [1.5, 8.42, 26.17], [4.53, 7.33, 26.62], [-2.7, 3.45, 26.65], [-2.8, 6.93, 26.69], [-0.41, 3.03, 26.94], [-3.2, 6.48, 28.54], [-0.17, 10.33, 28.85], [-0.2, 13.74, 28.8], [1.74, 10.81, 29.0], [-1.17, 5.02, 29.41], [2.5, 8.64, 29.19], [-2.79, 5.22, 29.49], [-0.47, 1.98, 29.66], [-3.24, 5.52, 31.04], [-0.13, 8.51, 31.63], [-0.07, 5.59, 31.5], [1.35, 7.87, 31.35], [4.48, 7.39, 31.75], [2.32, 10.18, 31.63], [-3.14, 7.06, 32.18], [-0.58, 3.19, 31.94], [2.77, 8.29, 45.14], [0.67, 7.9, 44.27], [1.89, 7.13, 42.61], [-0.22, 6.74, 41.74], [2.76, 8.29, 40.06], [0.67, 7.9, 39.2], [1.88, 7.13, 37.51], [-0.23, 6.73, 36.63], [0.97, 5.95, 34.95], [0.73, 7.84, 34.27], [-0.76, 3.66, 45.14], [2.44, 10.22, 44.27], [-1.65, 2.5, 42.61], [1.55, 9.06, 41.74], [-0.77, 3.66, 40.06], [2.43, 10.22, 39.2], [-1.64, 2.52, 37.51], [1.57, 9.06, 36.64], [2.75, 8.31, 34.96], [2.47, 10.21, 34.13], [1.0, 5.97, 45.14], [-1.1, 5.59, 44.27], [0.12, 4.81, 42.61], [-1.99, 4.43, 41.74], [1.0, 5.97, 40.06], [-1.1, 5.59, 39.2], [0.1, 4.79, 37.51], [-2.07, 4.44, 36.73], [-0.72, 3.59, 33.8], [-1.09, 5.52, 34.24], [-3.2, 5.2, 45.14], [0.0, 11.76, 44.27], [1.22, 10.99, 42.61], [-0.89, 10.6, 41.74], [-3.2, 5.2, 40.06], [-0.0, 11.76, 39.2], [1.22, 10.99, 37.49], [-0.89, 10.61, 36.62], [0.31, 9.83, 34.63], [-0.01, 11.84, 34.21], [-1.43, 7.52, 45.14], [-3.53, 7.13, 44.27], [-2.31, 6.36, 42.61], [-4.42, 5.97, 41.74], [-1.44, 7.51, 40.06], [-3.54, 7.13, 39.2], [-2.32, 6.35, 37.5], [-4.42, 5.97, 36.64], [-3.14, 5.15, 34.97], [-3.53, 7.1, 34.19], [0.34, 9.83, 45.14], [-1.76, 9.45, 44.27], [-0.55, 8.67, 42.61], [-2.66, 8.29, 41.74], [0.33, 9.83, 40.06], [-1.77, 9.45, 39.2], [-0.55, 8.67, 37.46], [-2.63, 8.28, 36.62], [-1.41, 7.52, 34.79], [-1.87, 9.49, 34.22], [-0.33, 13.69, 45.14], [3.11, 6.36, 44.27], [-1.21, 12.53, 42.61], [2.21, 5.2, 41.74], [-0.34, 13.69, 40.06], [3.1, 6.36, 39.2], [-1.22, 12.53, 37.5], [2.21, 5.2, 36.64], [-2.11, 11.4, 34.94], [3.06, 6.39, 34.19], [-3.86, 9.06, 45.14], [-0.43, 1.73, 44.27], [-4.75, 7.9, 42.61], [3.98, 7.51, 41.74], [-3.87, 9.06, 40.06], [-0.44, 1.73, 39.2], [-4.75, 7.9, 37.52], [3.98, 7.53, 36.66], [-0.33, 13.69, 34.94], [-0.43, 1.73, 34.32], [-2.1, 11.38, 45.14], [1.34, 4.04, 44.27], [-2.98, 10.22, 42.61], [0.44, 2.88, 41.74], [-2.1, 11.37, 40.06], [1.33, 4.04, 39.2], [-2.99, 10.21, 37.51], [0.53, 2.87, 36.74], [1.62, 2.14, 34.99], [1.31, 4.03, 34.17]], "relaxed_positions_A": [[2.25, 6.5, 6.7], [0.16, 3.64, 7.43], [0.1, 6.99, 7.16], [1.98, 3.81, 7.05], [-1.2, 11.98, 7.43], [-2.91, 8.61, 7.2], [2.71, 5.21, 7.55], [-0.59, 8.95, 8.16], [2.27, 5.39, 9.14], [-0.01, 1.7, 9.71], [-0.17, 12.18, 9.87], [-3.95, 8.4, 9.82], [-0.93, 7.34, 10.25], [-2.84, 10.36, 10.24], [2.59, 6.92, 10.3], [-0.52, 9.99, 10.57], [2.24, 6.5, 12.19], [-0.03, 3.46, 12.43], [-0.05, 6.92, 12.48], [1.87, 3.85, 12.51], [-1.27, 11.89, 12.96], [-2.88, 8.67, 12.98], [2.66, 5.18, 13.07], [-0.56, 8.9, 13.59], [2.21, 5.43, 14.62], [0.01, 1.7, 15.14], [-0.22, 12.15, 15.23], [-3.92, 8.42, 15.25], [-0.89, 7.33, 15.7], [-2.82, 10.4, 15.73], [2.62, 6.93, 15.78], [-0.52, 9.97, 16.02], [2.24, 6.5, 17.64], [-0.03, 3.46, 17.89], [-0.05, 6.92, 17.94], [1.87, 3.85, 17.97], [-1.27, 11.89, 18.42], [-2.88, 8.67, 18.44], [2.66, 5.18, 18.52], [-0.56, 8.9, 19.05], [2.21, 5.43, 20.08], [0.01, 1.7, 20.6], [-0.22, 12.15, 20.69], [-3.92, 8.42, 20.71], [-0.89, 7.33, 21.16], [-2.82, 10.4, 21.19], [2.62, 6.93, 21.24], [-0.52, 9.97, 21.48], [2.24, 6.5, 23.1], [-0.03, 3.46, 23.35], [-0.05, 6.92, 23.4], [1.87, 3.85, 23.43], [-1.27, 11.89, 23.88], [-2.88, 8.67, 23.9], [2.66, 5.18, 23.98], [-0.56, 8.9, 24.51], [2.21, 5.43, 25.54], [0.01, 1.7, 26.06], [-0.22, 12.15, 26.15], [-3.92, 8.42, 26.17], [-0.89, 7.33, 26.62], [-2.82, 10.4, 26.65], [2.62, 6.93, 26.69], [-0.52, 9.97, 26.94], [2.27, 6.44, 28.59], [-0.04, 3.57, 28.76], [-0.02, 7.05, 28.85], [1.87, 3.83, 28.84], [-1.25, 11.81, 29.42], [-2.86, 8.67, 29.23], [2.67, 5.11, 29.47], [-0.69, 8.93, 30.17], [2.23, 5.22, 31.05], [-0.07, 1.72, 31.19], [-0.26, 12.08, 31.81], [-4.0, 8.6, 31.41], [-1.2, 7.51, 32.4], [-2.59, 10.35, 32.21], [2.71, 6.75, 32.21], [0.1, 9.85, 32.56], [-3.16, 6.5, 6.7], [0.04, 10.59, 7.43], [-5.31, 6.99, 7.16], [1.86, 10.76, 7.05], [-1.09, 5.03, 7.43], [2.51, 8.61, 7.2], [-2.71, 5.21, 7.55], [-0.48, 2.0, 8.16], [-3.14, 5.39, 9.14], [-0.13, 8.65, 9.71], [-0.05, 5.24, 9.87], [1.47, 8.4, 9.82], [4.49, 7.34, 10.25], [2.58, 10.36, 10.24], [-2.83, 6.92, 10.3], [-0.41, 3.04, 10.57], [-3.17, 6.5, 12.19], [-0.15, 10.4, 12.43], [-5.47, 6.92, 12.48], [1.76, 10.8, 12.51], [-1.15, 4.94, 12.96], [2.54, 8.67, 12.98], [-2.76, 5.18, 13.07], [-0.44, 1.95, 13.59], [-3.21, 5.43, 14.62], [-0.11, 8.65, 15.14], [-0.11, 5.2, 15.23], [1.5, 8.42, 15.25], [4.53, 7.33, 15.7], [-2.7, 3.45, 15.73], [-2.8, 6.93, 15.78], [-0.41, 3.03, 16.02], [-3.17, 6.5, 17.64], [-0.15, 10.4, 17.89], [-5.47, 6.92, 17.94], [1.76, 10.8, 17.97], [-1.15, 4.94, 18.42], [2.54, 8.67, 18.44], [-2.76, 5.18, 18.52], [-0.44, 1.95, 19.05], [-3.21, 5.43, 20.08], [-0.11, 8.65, 20.6], [-0.11, 5.2, 20.69], [1.5, 8.42, 20.71], [4.53, 7.33, 21.16], [-2.7, 3.45, 21.19], [-2.8, 6.93, 21.24], [-0.41, 3.03, 21.48], [-3.17, 6.5, 23.1], [-0.15, 10.4, 23.35], [-5.47, 6.92, 23.4], [1.76, 10.8, 23.43], [-1.15, 4.94, 23.88], [2.54, 8.67, 23.9], [-2.76, 5.18, 23.98], [-0.44, 1.95, 24.51], [-3.21, 5.43, 25.54], [-0.11, 8.65, 26.06], [-0.11, 5.2, 26.15], [1.5, 8.42, 26.17], [4.53, 7.33, 26.62], [-2.7, 3.45, 26.65], [-2.8, 6.93, 26.69], [-0.41, 3.03, 26.94], [-3.19, 6.5, 28.54], [-0.16, 10.31, 28.87], [-0.18, 13.71, 28.79], [1.74, 10.83, 28.96], [-1.16, 5.01, 29.36], [2.47, 8.65, 29.31], [-2.77, 5.23, 29.47], [-0.49, 1.92, 29.65], [-3.19, 5.53, 31.02], [-0.12, 8.51, 31.65], [-0.09, 5.58, 31.48], [1.35, 7.85, 31.37], [4.5, 7.36, 31.78], [2.31, 10.23, 31.73], [-3.14, 7.06, 32.2], [-0.57, 3.17, 31.91], [2.77, 8.29, 45.12], [0.67, 7.9, 44.25], [1.88, 7.13, 42.58], [-0.22, 6.74, 41.72], [2.76, 8.29, 40.04], [0.66, 7.9, 39.17], [1.87, 7.14, 37.48], [-0.23, 6.72, 36.61], [0.97, 5.95, 34.92], [0.73, 7.83, 34.29], [-0.77, 3.66, 45.12], [2.44, 10.22, 44.25], [-1.65, 2.5, 42.58], [1.54, 9.06, 41.72], [-0.77, 3.66, 40.04], [2.43, 10.22, 39.17], [-1.65, 2.53, 37.5], [1.55, 9.07, 36.61], [2.74, 8.31, 34.94], [2.45, 10.21, 34.13], [1.0, 5.98, 45.12], [-1.1, 5.59, 44.25], [0.12, 4.81, 42.58], [-1.99, 4.43, 41.72], [0.99, 5.97, 40.04], [-1.1, 5.59, 39.17], [0.1, 4.78, 37.5], [-2.09, 4.44, 36.72], [-0.71, 3.59, 33.79], [-1.08, 5.51, 34.27], [-3.2, 5.2, 45.12], [0.0, 11.76, 44.25], [1.22, 10.99, 42.58], [-0.89, 10.6, 41.72], [-3.21, 5.2, 40.04], [-0.0, 11.76, 39.17], [1.2, 10.99, 37.48], [-0.89, 10.61, 36.61], [0.31, 9.83, 34.72], [-0.02, 11.83, 34.25], [-1.43, 7.52, 45.12], [-3.53, 7.13, 44.25], [-2.32, 6.36, 42.58], [-4.43, 5.97, 41.72], [-1.44, 7.52, 40.04], [-3.54, 7.13, 39.17], [-2.32, 6.36, 37.49], [-4.41, 5.97, 36.62], [-3.16, 5.15, 34.97], [-3.53, 7.11, 34.2], [0.33, 9.84, 45.12], [-1.76, 9.45, 44.25], [-0.55, 8.67, 42.58], [-2.66, 8.29, 41.72], [0.33, 9.83, 40.04], [-1.77, 9.45, 39.17], [-0.55, 8.67, 37.45], [-2.65, 8.29, 36.62], [-1.41, 7.51, 34.8], [-1.87, 9.48, 34.26], [-0.33, 13.69, 45.12], [3.1, 6.36, 44.25], [-1.22, 12.53, 42.58], [2.21, 5.2, 41.72], [-0.34, 13.69, 40.04], [3.1, 6.36, 39.17], [-1.22, 12.54, 37.49], [2.21, 5.2, 36.61], [-2.1, 11.4, 34.92], [3.04, 6.4, 34.18], [-3.87, 9.06, 45.12], [-0.43, 1.73, 44.25], [-4.75, 7.9, 42.58], [3.98, 7.52, 41.72], [-3.87, 9.06, 40.04], [-0.44, 1.73, 39.17], [-4.75, 7.91, 37.51], [3.96, 7.55, 36.63], [-0.33, 13.7, 34.94], [-0.43, 1.74, 34.34], [-2.1, 11.38, 45.12], [1.34, 4.05, 44.25], [-2.98, 10.22, 42.58], [0.44, 2.89, 41.72], [-2.11, 11.38, 40.04], [1.33, 4.04, 39.17], [-2.98, 10.22, 37.5], [0.55, 2.87, 36.73], [1.64, 2.15, 34.99], [1.31, 4.03, 34.14]], "largest_force_eV_per_A": 0.025}, "notes_on_the_results": {"warnings": ["The Fermi level has reached r²SCAN's own conduction band, whose carriers hold it back, so the barriers are less sure. The edges are read just behind the relaxed atoms."]}, "run_times": ["structure search with the learned potential PET-MAD and D3 (250 atoms): 667 s on 16 vCPUs (AMD EPYC).", "r²SCAN+rVV10 potentials and edges of a bulk crystal in our DFT code (16 atoms): 14 s on 16 vCPUs (Intel Xeon).", "HSE06 band edges of a bulk crystal in our DFT code (16 atoms): 18 s on 16 vCPUs (AMD EPYC).", "r²SCAN+rVV10 relaxation of a slab in our DFT code, 3 runs (90 to 250 atoms): 62 to 1,356 s each on 16 vCPUs (AMD EPYC).", "r²SCAN+rVV10 single point of a slab in our DFT code (250 atoms): 928 s on 60 vCPUs (AMD EPYC).", "r²SCAN+rVV10 single point of a slab in our DFT code, 2 runs (90 to 160 atoms): 81 to 210 s each on 16 vCPUs (AMD EPYC)."]}